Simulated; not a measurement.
{"film": "amorphous In–Ga–Zn oxide (In:Ga:Zn = 2:3:1)", "defect": "an oxygen vacancy", "series": "Oxygen vacancies in amorphous In–Ga–Zn oxide (In:Ga:Zn = 2:3:1), from site to site", "method": "Plane-wave PAW DFT in our DFT code, at the one k-point (¼, ¼, ¼) and at the film's own fixed lattice. r²SCAN found the structures, with the middle of a smooth cutoff at 330 eV in the searches and then at 540 eV. HSE06, DD-PBE0 and HISS are single points at those structures, at 510 eV. DD-PBE0 has 1/ε∞ = 0.282 of exact exchange, by the film's calculated ε∞, and HISS is a double range-separated hybrid. An even number of electrons was relaxed without spin, and then tested for a lower magnetic state in r²SCAN, but in the hybrids only at saddles with a narrow gap. \"HSE06, relaxed\" is no single point, but has each structure converged again in HSE06. At each charge DFT relaxed starting structures about the site, and for a full shell that stayed there a learned potential proposed more. The lowest form at the site was taken, which needn't be the lowest in the cell. Where hops were searched, it then settled, step by step, into any lower minimum that it reaches with its electrons kept, either over less than 0.2 eV or, if that minimum is no hop away, by a way no higher than its lowest hop. Values are for the settled form unless they say otherwise. A vacancy lies at that O site of the perfect film which is left over when all O are matched to those by the least movement, so it can move while trapped electrons stay on some of the same metals. An ionised one often settles at another site, and its main level then includes that move. Annealing, which wasn't done, would let an ionised one find lower sites and the glass close up further about it, and so raise its levels. A hop moves an O or H by over 1.5 Å to another site, or changes what an H is bonded to. It keeps any trapped electrons at every minimum and saddle on its way, and in r²SCAN has a barrier back of at least 0.15 eV. Its barrier is r²SCAN's highest saddle over the start, with no zero-point energy or correction for images. Where it has several, those within 0.1 eV of that one were tested too, and some lower ones, as where its prefactor is large. Its rate adds the waiting time over any of them that lengthens the wait by a quarter or more in some method. An untested one may still be the slowest. A rate is along that one way, and counts no time in any minimum but the start. A hop's end may fall further. A single hop may be undone, so these aren't the activation energies of diffusion. Climbing-image nudged elastic bands (NEBs) ran towards the likeliest neighbouring minima. A saddle was sought at each hump, and any that converged was relaxed down both sides, until saddles, or NEBs with no hump, joined the two ends, or a few rounds had run. The lowest hops found are given, with each sort of end in turn. Rates are from harmonic transition-state theory with quantum modes and no thermal expansion, times Skodje and Truhlar's tunnelling factor for a parabolic barrier. A prefactor is one saddle's rate divided by exp(−barrier/kT), so it includes the zero-point energy, which the barrier leaves out. Every method's rate has r²SCAN's prefactor, in which any other mode within 15 cm⁻¹ of zero counts as 15. The modes are the whole cell's, at the lower cutoff. Structures and charges are r²SCAN's. In, Ga and Zn count as bonded to O within 2.65, 2.35 and 2.5 Å, and to H within 2.45, 2.2 and 2.25. A bond to O is broken or made if it passes that by 0.15 Å on both sides. Coordinates are in Å from the O, the vacant site, the H or the middle of two H.", "film's_making": "The film is modelled by 8 cubic, periodic and stoichiometric cells of 174 atoms, with no surface and no hydrogen of their own. A learned potential cooled each from a melt, at 10 K/ps from 1,900 to 700 K, at no pressure. r²SCAN relaxed the cells to zero pressure, though a cube keeps a shear stress of about 1 GPa, and aged them: it put a vacancy (neutral, and +2) or a proton at each O, or a hydride beside each metal atom, relaxed, undid that and relaxed again, and kept any form that was over 0.04 eV lower with no O–O or metal–metal bond. A wider search can still find lower ones. A sputtered or ALD film isn't made so, and its structure may differ.", "known_errors": "At 34 sites r²SCAN's search was repeated with twice the effort and another seed. Of their 50 lowest barriers, 37 stayed within 0.05 eV. The rest moved by a median of 24%, and three several-fold, mostly as the defect began in another form. At the full cutoff and with opposite finite differences, 12 hops' r²SCAN prefactors moved by 0.08 of a decade (root mean square; 20%), but the harmonic approximation itself wasn't tested. Converged again in cells eight times as large, in r²SCAN at the lower cutoff, 61 barriers moved by 0.10 eV (root mean square; 12% of their mean), and most where the defect rearranges the film widely. Nine more had saddles whose filled level lay over r²SCAN's conduction edge or within 0.3 eV of it, and at least four of those ionised. Even with their electrons kept at the defect, the nine fell by 25% on average (17% in HSE06 at those structures), and two by over 75%. At the same structures, 31 r²SCAN barriers differed in VASP by 0.05 eV (root mean square; 6%). Against the RPA at the same structures, 36 barriers of defects with H were on average 12% lower in r²SCAN, and 7 to 8% in HSE06 and DD-PBE0, while HISS's scattered by 12%. For 24 of bare vacancies, the root mean square difference was 5% in HSE06 and DD-PBE0, 10% in r²SCAN and 14% in HISS. ", "lab_check": "We found no measured barrier or rate that is known to be this defect's, so these values are unchecked. Models of films' anneals and transistors' drift that were built on like calculations have missed their tests against measurements.", "cell": {"atoms": "In24 Ga36 Zn12 O102", "side_Å": 12.92, "film's_density_g/cm³": 5.81}, "site": "cell 8, site 137 (In2Ga2), an O that was chosen at random, apart from its cell's others", "charges": [{"charge": "+2", "start": {"vacant_O_site_in_the_perfect_film,_which_isn't_the_chosen_one": {"its_metals_(and_how_many_O_each_has)": "Ga at 1.89 Å (5 O), Ga at 1.98 Å (5 O), In at 2.13 Å (6 O), In at 2.52 Å (5 O)", "Bader_charge_e": -1.32, "electron's_potential_energy_over_the_mean_at_O_eV": 0.41}}, "search": "20 relaxations at neighbouring places, 27 NEBs and 29 saddles, after pooling with another search in this cell", "hops": [{"hop": "the vacancy moves", "saddles_on_the_way": 2, "film's_change": {"furthest_move": "O by 2.63 Å", "move_over_0.5_Å": "7 O, 1 Ga and 1 In", "bonds_broken": "3 In–O and 4 Ga–O", "bonds_made": "1 In–O and 2 Ga–O"}, "saddle": {"its_unstable_mode_moves_most": "O", "moving_O's_metals": "Ga at 1.78 Å (4 O), Ga at 1.80 Å (4 O)", "atoms_within_3.5_Å_of_the_moving_O_xyz": "O 0.00 0.00 0.00; Ga 0.32 0.53 1.67; Ga -1.07 -0.66 -1.29; O -1.46 1.08 2.08; O 2.03 1.41 -1.25; O -2.43 0.63 -1.20; O 0.29 -1.50 -2.34; O 1.63 -2.42 0.02; Ga 0.50 2.42 -1.60; Ga -2.65 1.13 0.59; Ga 1.65 -0.09 -2.44; O -0.06 1.10 -2.77; O 1.66 1.79 1.76; O -1.19 -2.19 1.83; O 0.94 -0.62 2.99; O -0.57 3.18 -0.34; Ga 2.87 1.56 0.40; O -2.12 -2.22 -1.20; In 0.89 -2.53 2.12", "imaginary_wavenumber_cm⁻¹": 42}, "end": {"metals_about_the_emptied_site": "Ga3"}, "end_over_the_start_eV": {"r²SCAN": 0.1, "HSE06": 0.12, "DD-PBE0": 0.12, "HISS": 0.06, "HSE06, relaxed": 0.1}, "barrier_eV": {"r²SCAN": 0.6, "HSE06": 0.62, "DD-PBE0": 0.62, "HISS": 0.6, "HSE06, relaxed": 0.63}, "barrier's_range_across_methods": {"eV": 0.03, "percent_of_their_mean": 5}, "zero-point_change_eV": 0.0, "rates": {"100 °C": {"prefactor_THz": 1.8, "log10_of_the_rate_per_second": {"r²SCAN": 4.2, "HSE06": 3.9, "DD-PBE0": 3.9, "HISS": 4.1, "HSE06, relaxed": 3.8}, "range_in_decades": 0.4}, "250 °C": {"prefactor_THz": 1.9, "log10_of_the_rate_per_second": {"r²SCAN": 6.5, "HSE06": 6.3, "DD-PBE0": 6.3, "HISS": 6.5, "HSE06, relaxed": 6.3}, "range_in_decades": 0.3}, "400 °C": {"prefactor_THz": 2.0, "log10_of_the_rate_per_second": {"r²SCAN": 7.8, "HSE06": 7.7, "DD-PBE0": 7.6, "HISS": 7.8, "HSE06, relaxed": 7.6}, "range_in_decades": 0.2}}}, {"hop": "the vacancy moves", "saddles_on_the_way": 2, "film's_change": {"furthest_move": "O by 2.63 Å", "move_over_0.5_Å": "4 O", "bonds_broken": "3 In–O, 2 Ga–O and 1 Zn–O", "bonds_made": "2 In–O, 2 Ga–O and 1 Zn–O"}, "saddle": {"its_unstable_mode_moves_most": "O", "moving_O's_metals": "Ga at 1.80 Å (4 O), In at 2.00 Å (5 O)", "atoms_within_3.5_Å_of_the_moving_O_xyz": "O 0.00 0.00 0.00; Ga -1.23 1.20 -0.52; In -0.68 -1.88 0.11; O -0.03 2.63 -0.32; Ga 1.68 -0.93 -2.06; O 0.14 -1.89 -2.16; O 2.39 0.74 -1.63; Ga 1.29 2.27 -1.56; O 2.42 1.37 1.27; Zn 0.94 2.48 1.53; O -2.74 -1.48 -0.25; O -2.12 -0.52 2.32; O -2.27 1.05 -2.05; Zn 2.04 -0.01 2.53; O -2.89 1.68 0.29; O 0.96 -3.26 -0.04; O 0.43 1.17 3.22", "imaginary_wavenumber_cm⁻¹": 84}, "end": {"metals_about_the_emptied_site": "InGa2"}, "end_over_the_start_eV": {"r²SCAN": 0.05, "HSE06": 0.06, "DD-PBE0": 0.08, "HISS": 0.12, "HSE06, relaxed": 0.04}, "barrier_eV": {"r²SCAN": 0.67, "HSE06": 0.7, "DD-PBE0": 0.74, "HISS": 0.83, "HSE06, relaxed": 0.7}, "barrier's_range_across_methods": {"eV": 0.17, "percent_of_their_mean": 23}, "zero-point_change_eV": -0.05, "rates": {"100 °C": {"prefactor_THz": 220.0, "log10_of_the_rate_per_second": {"r²SCAN": 5.3, "HSE06": 4.8, "DD-PBE0": 4.4, "HISS": 3.1, "HSE06, relaxed": 4.9}, "range_in_decades": 2.3}, "250 °C": {"prefactor_THz": 190.0, "log10_of_the_rate_per_second": {"r²SCAN": 7.9, "HSE06": 7.5, "DD-PBE0": 7.2, "HISS": 6.3, "HSE06, relaxed": 7.5}, "range_in_decades": 1.6}, "400 °C": {"prefactor_THz": 180.0, "log10_of_the_rate_per_second": {"r²SCAN": 9.3, "HSE06": 9.0, "DD-PBE0": 8.7, "HISS": 8.0, "HSE06, relaxed": 9.0}, "range_in_decades": 1.3}}}, {"hop": "the vacancy moves", "saddles_on_the_way": 2, "film's_change": {"furthest_move": "O by 2.47 Å", "move_over_0.5_Å": "7 O, 2 Ga, 2 Zn and 2 In", "bonds_broken": "3 In–O, 4 Ga–O and 2 Zn–O", "bonds_made": "2 In–O, 3 Ga–O and 2 Zn–O"}, "saddle": {"its_unstable_mode_moves_most": "O", "moving_O's_metals": "Ga at 1.79 Å (4 O), Ga at 1.81 Å (4 O)", "atoms_within_3.5_Å_of_the_moving_O_xyz": "O 0.00 0.00 0.00; Ga -0.11 -1.43 -1.07; Ga -0.63 1.63 -0.45; O 0.89 2.65 -0.18; O 1.34 -2.47 -0.57; In 2.20 1.54 1.14; O -1.84 2.12 0.88; O -0.13 -0.87 -2.86; O -1.56 1.52 -2.09; O 0.83 1.04 2.71; O -1.73 -2.38 -1.00; O -2.55 -0.33 2.08; Ga -3.18 0.85 0.81; O 3.12 -0.24 1.57", "imaginary_wavenumber_cm⁻¹": 68}, "end": {"metals_about_the_emptied_site": "Ga3"}, "end_over_the_start_eV": {"r²SCAN": 0.34, "HSE06": 0.31, "DD-PBE0": 0.32, "HISS": 0.34}, "barrier_eV": {"r²SCAN": 1.1, "HSE06": 1.09, "DD-PBE0": 1.1, "HISS": 1.16, "HSE06, relaxed": 1.09}, "barrier's_range_across_methods": {"eV": 0.07, "percent_of_their_mean": 6}, "zero-point_change_eV": 0.0, "rates": {"100 °C": {"prefactor_THz": 8.0, "log10_of_the_rate_per_second": {"r²SCAN": -1.9, "HSE06": -1.8, "DD-PBE0": -2.0, "HISS": -2.7, "HSE06, relaxed": -1.8}, "range_in_decades": 1.0}, "250 °C": {"prefactor_THz": 8.5, "log10_of_the_rate_per_second": {"r²SCAN": 2.4, "HSE06": 2.4, "DD-PBE0": 2.3, "HISS": 1.8, "HSE06, relaxed": 2.4}, "range_in_decades": 0.7}, "400 °C": {"prefactor_THz": 8.7, "log10_of_the_rate_per_second": {"r²SCAN": 4.7, "HSE06": 4.8, "DD-PBE0": 4.7, "HISS": 4.3, "HSE06, relaxed": 4.8}, "range_in_decades": 0.5}}, "notes": ["At the end, relaxing in HSE06 led to another structure, with a move of 0.6 Å, so that has no value."]}, {"hop": "the vacancy moves", "saddles_on_the_way": 3, "film's_change": {"furthest_move": "O by 2.13 Å", "move_over_0.5_Å": "12 O, 1 Ga, 3 In and 4 Zn", "bonds_broken": "5 In–O, 3 Ga–O and 4 Zn–O", "bonds_made": "5 In–O, 2 Ga–O and 6 Zn–O"}, "saddle": {"its_unstable_mode_moves_most": "Ga", "moving_O's_metals": "Ga at 1.86 Å (4 O), In at 2.20 Å (5 O), In at 2.39 Å (6 O)", "atoms_within_3.5_Å_of_the_moving_O_xyz": "O 0.00 0.00 0.00; Ga -0.55 -0.34 -1.74; In -1.19 1.83 0.26; In 2.39 -0.03 -0.09; Ga -1.65 -0.80 1.71; O -2.20 0.49 -1.52; O -0.27 -0.88 2.83; O -2.57 0.70 1.34; O 2.17 -1.50 1.47; O 2.30 1.88 -0.88; O 0.40 0.71 -2.99; O -0.50 -2.10 -2.29; Ga 1.57 -0.37 2.84; O -0.29 3.03 1.62; O 2.70 -1.00 -1.95", "imaginary_wavenumber_cm⁻¹": 84}, "end": {"metals_about_the_emptied_site": "In2Ga2"}, "end_over_the_start_eV": {"r²SCAN": 0.97, "HSE06": 0.96, "DD-PBE0": 0.98, "HISS": 1.1, "HSE06, relaxed": 0.96}, "barrier_eV": {"r²SCAN": 1.32, "HSE06": 1.35, "DD-PBE0": 1.4, "HISS": 1.59, "HSE06, relaxed": 1.34}, "barrier's_range_across_methods": {"eV": 0.27, "percent_of_their_mean": 20}, "zero-point_change_eV": -0.01, "rates": {"100 °C": {"prefactor_THz": 3.1, "log10_of_the_rate_per_second": {"r²SCAN": -5.3, "HSE06": -5.7, "DD-PBE0": -6.4, "HISS": -9.0, "HSE06, relaxed": -5.6}, "range_in_decades": 3.7}, "250 °C": {"prefactor_THz": 2.9, "log10_of_the_rate_per_second": {"r²SCAN": -0.2, "HSE06": -0.5, "DD-PBE0": -1.0, "HISS": -2.9, "HSE06, relaxed": -0.5}, "range_in_decades": 2.6}, "400 °C": {"prefactor_THz": 2.8, "log10_of_the_rate_per_second": {"r²SCAN": 2.6, "HSE06": 2.4, "DD-PBE0": 2.0, "HISS": 0.5, "HSE06, relaxed": 2.4}, "range_in_decades": 2.1}}}]}, {"charge": "0", "start": {"vacant_O_site_in_the_perfect_film": {"its_metals_(and_how_many_O_each_has)": "Ga at 1.94 Å (5 O), Ga at 2.06 Å (5 O), In at 2.23 Å (5 O), In at 2.37 Å (6 O)", "Bader_charge_e": -1.32, "electron's_potential_energy_over_the_mean_at_O_eV": -0.22}, "trapped_electrons": {"of_the_highest_filled_level": "In with 4 O has 20% (and gains 0.62 e), Ga with 4 O has 17% (and gains 0.50 e)", "closest_of_those_metals": "In–Ga at 2.71 Å, against 3.03 in the perfect film"}}, "search": "15 relaxations at neighbouring places, 11 NEBs and 15 saddles", "ionising": "It can give electrons to the conduction band. In r²SCAN the lowest such way found has its top 0.14 eV over the start. That is only an upper bound, and has no rate, since the band lies well over its true edge at this k-point. That way is lower than any hop that was found at this charge, so in r²SCAN it would probably ionise first.", "hops": [{"hop": "the vacancy moves", "saddles_on_the_way": 1, "film's_change": {"furthest_move": "O by 3.36 Å", "move_over_0.5_Å": "1 O, 1 Ga and 1 In", "bonds_broken": "2 In–O and 3 Ga–O", "bonds_made": "1 In–O, 2 Ga–O and 1 Zn–O"}, "saddle": {"its_unstable_mode_moves_most": "O", "moving_O's_metals": "Ga at 1.89 Å (5 O), In at 2.04 Å (5 O), In at 2.06 Å (5 O)", "atoms_within_3.5_Å_of_the_moving_O_xyz": "O 0.00 0.00 0.00; Ga -0.39 -1.25 1.36; In 0.84 -1.09 -1.50; In -0.32 1.79 0.96; O -0.26 0.28 2.47; O 0.21 -2.53 0.05; O 0.85 0.81 -2.45; In -2.71 0.58 -1.14; O 0.43 2.96 -0.69; O -2.32 2.02 0.30; O 2.91 -1.26 -0.83; O -2.26 -1.90 1.56", "imaginary_wavenumber_cm⁻¹": 138}, "end": {"trapped_electrons": {"of_the_highest_filled_level": "Ga with 3 O has 27% (and gains 0.74 e), In with 4 O has 13% (and gains 0.40 e)", "closest_of_those_metals": "Ga–In at 3.04 Å, against 3.75 in the perfect film"}, "metals_about_the_emptied_site": "In2Ga"}, "end_over_the_start_eV": {"r²SCAN": 0.6, "HSE06": 0.65, "DD-PBE0": 0.66, "HISS": 0.72}, "barrier_eV": {"r²SCAN": 1.88, "HSE06": 1.97, "DD-PBE0": 2.01, "HISS": 2.17, "HSE06, relaxed": 1.9}, "barrier's_range_across_methods": {"eV": 0.29, "percent_of_their_mean": 15}, "zero-point_change_eV": -0.03, "rates": {"100 °C": {"prefactor_THz": 14.0, "log10_of_the_rate_per_second": {"r²SCAN": -12.3, "HSE06": -13.5, "DD-PBE0": -14.0, "HISS": -16.2, "HSE06, relaxed": -12.5}, "range_in_decades": 3.9}, "250 °C": {"prefactor_THz": 12.0, "log10_of_the_rate_per_second": {"r²SCAN": -5.1, "HSE06": -5.9, "DD-PBE0": -6.3, "HISS": -7.9, "HSE06, relaxed": -5.2}, "range_in_decades": 2.8}, "400 °C": {"prefactor_THz": 12.0, "log10_of_the_rate_per_second": {"r²SCAN": -1.0, "HSE06": -1.7, "DD-PBE0": -2.0, "HISS": -3.2, "HSE06, relaxed": -1.2}, "range_in_decades": 2.2}}, "notes": ["At the end, relaxing in HSE06 led to another structure, with a move of 0.8 Å, so that has no value."]}]}], "note_on_the_runs": "A run of rough relaxations has up to four, with the time of all and the steps of the longest.", "run_times": ["rough r²SCAN relaxations of a search, in our DFT code, 11 runs (173 atoms): 436 to 2,022 s each on 4 vCPUs (AMD EPYC, Intel Xeon).", "rough r²SCAN bands, with their saddles and descents, in our DFT code, 38 runs (173 atoms): 407 to 11,013 s each on 4 vCPUs (AMD EPYC, Intel Xeon).", "a rough r²SCAN saddle and its descents, in our DFT code (173 atoms): 416 s on 4 vCPUs (AMD EPYC 9755).", "r²SCAN saddle search and single point, in our DFT code, 6 runs (173 atoms): 221 to 332 s each on 8 vCPUs (AMD EPYC, AMD EPYC 9755).", "single points in HSE06, DD-PBE0, HISS, with the search for lower states, in our DFT code, 10 runs (173 atoms): 39 to 102 s each on one H100.", "HSE06 saddle search and single point, in our DFT code, 5 runs (173 atoms): 32 to 73 s each on one H100.", "r²SCAN relaxation and single point, in our DFT code, 5 runs (173 atoms): 222 to 392 s each on 8 vCPUs (AMD EPYC, AMD EPYC 9755, Intel Xeon).", "HSE06 relaxation and single point, in our DFT code, 5 runs (173 atoms): 22 to 32 s each on one H100.", "the whole cell's rough r²SCAN force constants, by finite differences, in our DFT code, 7 runs (173 atoms): 177 to 226 s each on one H100."]}